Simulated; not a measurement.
{"formula": "Rb2Ga2As2O7", "space_group": "P-3m1", "property": "effective masses", "method": {"name": "r²SCAN without spin–orbit coupling or phonons, as the bare bands' conductivity masses, averaged over each edge's carriers at 300 K", "program": "The DFT code and BoltzTraP2 26.3.1", "known_error": "We have no test on bands as narrow as its holes', whose masses depend strongly on the functional, and whose real carriers often hop as small polarons, while in our tests the electrons' masses of 12 semiconductors were 8% off HSE06's."}, "notes": ["A carrier's mass is the harmonic mean over directions.", "The distance to the next band is the least at one k-point, among the states within 0.1 eV of the edge.", "Coordinates of k are in the reciprocal axes of the conventional cell.", "The remaining notes are on the crystal's structure and ground state.", "The gap in r²SCAN is typically 20 to 30% too narrow, by our tests."], "caution": "The crystal's structure or ground state is in some doubt; see the notes after the results.", "values": {"electron_mass_mₑ": 1.8, "electron_masses_by_direction_mₑ": {"in the ab plane": 2.4, "along c": 1.1}, "electron_density_of_states_mass_mₑ": 2.9, "effective_density_of_conduction_states_at_300_K_per_cm3": 1.2e+20, "conduction_bottom_at": "K", "distance_to_the_next_conduction_band_eV": 0.69, "hole_mass_mₑ": 7.4, "hole_masses_by_direction_mₑ": {"in the ab plane": 9.2, "along c": 5.3}, "hole_density_of_states_mass_mₑ": 23, "effective_density_of_valence_states_at_300_K_per_cm3": 2.7e+21, "valence_top_at": "near k = (0.19, 0.19, 0)", "distance_to_the_next_valence_band_eV": 0.0}, "structure": {"cell": {"a": 5.579, "c": 8.778}, "sites": [["Rb", "2d", "1/3", "2/3", 0.407], ["Ga", "2c", 0, 0, 0.2008], ["As", "2d", "1/3", "2/3", 0.8203], ["O", "1a", 0, 0, 0], ["O", "6i", 0.1761, 0.8239, 0.7135]], "relaxed_in": "r²SCAN", "starting_structure": "a guess, made by putting other elements into another crystal's structure, and relaxing or resizing it with learned potentials"}, "ground_state": {"method": "r²SCAN", "program": "dft", "energy_above_hull_meV_per_atom": 0, "magnetic_order": "none"}, "notes_on_the_results": {"notes": ["The remaining notes are on the crystal's structure and ground state.", "Learned potentials relaxed some other structures of this formula and put them higher, and DFT didn't calculate them, so one may still be lower."]}, "run_times": {"this_property": ["r²SCAN single point with band energies, 2 runs (13 atoms, 48 k-points): 4 s (bands at 1 k-point) and 15 s (bands at 38 k-points) on 4 vCPUs.", "r²SCAN single point with band energies, 4 runs (13 atoms, 48 k-points): from 4 s (bands at 229 k-points) to 12 s (bands at 320 k-points) on 16 vCPUs, summing to 27 s.", "BoltzTraP2, band interpolation and Boltzmann transport (13 atoms, 6 bands, 466 irreducible k-points): 6 s on 4 vCPUs (Intel Xeon).", "Together these used 8.9 vCPU-minutes."]}}